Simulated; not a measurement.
{"property": "nucleation of a metal on a surface: a small cluster, flat against heaped", "metal": "Cu", "atoms": 5, "substrate": "bare TaC(100)", "series": ["Cu clusters on bare TaC(100), by the number of atoms", "Clusters of 5 atoms on bare TaC(100), by the metal", "Clusters of 5 Cu atoms, by the substrate"], "slab": "The slab was cut from the bulk crystal, with 4 atomic layers. The lowest 2 are held at the bulk's places. Its cell has 104 atoms. ", "method": "Plane-wave PAW DFT, with a dipole correction, a 3×3 k-mesh and 0.15 eV of Gaussian smearing, from which the energies are extrapolated to none. r²SCAN+rVV10 (cutoff 450 eV) chose the structures. RPBE (420 eV) and PBEsol (420 eV) relaxed those again wherever they give a value, with no wider search. All are on r²SCAN+rVV10's lattice. In the DFT code each final energy had a search for lower electronic states with collinear spins, which doesn't try every magnetic order. There is no spin–orbit, zero-point or thermal term, and no vibrations were calculated. The free atom is in each method's lowest state, which needn't be the real atom's.", "search": "The learned potentials PET-MAD-S v1.6.0 and PET-OMat-S v1.0.0 (with D3) and a third one relaxed 470 random, grown and altered starts, and any that split or came within 4.3 Å of its periodic image was dropped. r²SCAN+rVV10 at 450 eV on a 2×2 k-mesh shifted off Γ began to relax 20 of their low structures, and went on with 4, of which 2 had the full settings. A potential also chose some of the relaxations' steps, but every structure here ends on DFT's own forces (at most 0.06 eV/Å, or 0.08 in the other relaxed methods).", "definitions": "A cluster is heaped if an atom sits on top of others, or stands over 1.2 Å above one and clearly further from the slab, so an upright one counts. Any other is called flat, and can be tilted, puckered or even three-dimensional. Either may be a saddle. One under which a bond of the slab has parted counts apart, as reacted. Reactions, alloying and defects weren't searched for. But for their difference, the energies are of the lower of flat and heaped, and a positive binding is a gain.", "known_errors": "This method missed our own marks against measurements. In r²SCAN+rVV10, dimers' binding on metals had a median error of 47% (0.09 eV; always guessing the measured median gives 34%), too strong in 6 of 14, with the right sign in 10 of 11 changes over 0.1 eV. Lone atoms' binding, nearly all on metals, had a median error of 26% (0.53 eV; always guessing the measured median gives 15%), too strong in 21 of 26, with the right sign in 48 of 62 changes over 0.1 eV. Whether the flat cluster of six is the lower gave the observed wetting in 50 of 59 pairs, and wrongly said 'wets' in 9 and 'does not wet' in 0, while guessing that metals alone are wetted gets 50. No nitride, silica or passivated face was among these. A search of twice the effort from another seed, on 25 random pairs of this sort, ended over 0.1 eV lower for 8 of 129 structures and as much higher for 1 (by at most 1.2 eV, or 11% of that one's binding against free atoms). It found 6 forms that the first hadn't, and missed 3. With a denser mesh (and a metal one layer thicker) or a wider sheet, the binding per atom of 12 clusters of four against free atoms moved by at most 0.09 eV (2%). Heaped less flat moved by at most 0.11 eV (10% of its mean size), but for one case whose new search missed the lowest heap, by 2.0 eV.", "energies_eV": {"heaped less flat, for the whole cluster (positive if flat is lower)": {"r²SCAN+rVV10": -0.12, "RPBE": -0.17, "PBEsol": -0.09}, "binding per atom, against lone adatoms": {"r²SCAN+rVV10": 0.84, "RPBE": 0.69, "PBEsol": 0.79}, "binding of the last atom, against a lone adatom": {"r²SCAN+rVV10": 1.16, "RPBE": 1.01, "PBEsol": 1.08}, "energy per atom over the bulk metal": {"r²SCAN+rVV10": 0.74, "RPBE": 0.59, "PBEsol": 0.67}, "binding per atom, against free atoms": {"r²SCAN+rVV10": 3.39, "RPBE": 2.45, "PBEsol": 3.4}, "binding against two clusters, of 3 and 2 atoms": {"r²SCAN+rVV10": 1.01, "RPBE": 0.98, "PBEsol": 0.95}}, "agreement_on_the_sign": {"heaped less flat, for the whole cluster (positive if flat is lower)": "all 3 methods agree", "binding per atom, against lone adatoms": "all 3 methods agree"}, "structures_in_r²SCAN+rVV10": {"surface_cell_ang": [[11.35, 0.0], [0.0, 11.35]], "flat": {"shape": "planar", "raised_atoms": 0, "distances_between_neighbours_ang": [2.36, 2.36, 2.36, 2.36], "each_atom's_nearest_in_the_slab_ang": ["C 2.00", "C 1.97", "C 2.00", "C 2.00", "C 2.00"], "heights_over_the_clean_slab's_highest_atom_but_H_ang": [1.86, 1.81, 1.86, 1.86, 1.86], "largest_move_of_a_slab_atom_but_H_ang": 0.16, "bader_charge_e": -0.05, "atoms'_Hirshfeld_moments_muB": [0.0, 0.0, 0.0, 0.0, 0.0], "moment_of_the_cell_muB": 0.0, "work_function_eV": 3.94, "binding_within_the_cluster_lifted_off_and_frozen_eV": 7.08, "binding_of_that_frozen_cluster_to_the_slab_eV": 9.77, "distance_to_its_periodic_image_ang": 7.9, "atoms_from_its_middle_ang": ["Cu 1.31 1.97 0.01", "Cu 0.00 0.00 -0.04", "Cu 1.96 -1.31 0.01", "Cu -1.31 -1.97 0.01", "Cu -1.97 1.31 0.01"], "nearest_slab_atoms_ang": ["C 0.00 0.00 -2.01", "C 1.77 2.65 -1.81", "C -2.65 1.77 -1.81", "C 2.65 -1.77 -1.81", "C -1.77 -2.65 -1.81", "Ta 0.45 -2.24 -1.97", "Ta -2.24 -0.45 -1.97", "Ta 2.24 0.45 -1.97", "Ta -0.45 2.24 -1.97"]}, "heaped": {"shape": "three-dimensional", "raised_atoms": 1, "distances_between_neighbours_ang": [2.36, 2.36, 2.36, 2.36, 2.58, 2.58, 2.58, 2.58], "each_atom's_nearest_in_the_slab_ang": ["C 1.93", "C 1.93", "C 1.93", "C 1.93", "Ta 3.52"], "heights_over_the_clean_slab's_highest_atom_but_H_ang": [1.8, 1.8, 1.8, 1.8, 3.3], "largest_move_of_a_slab_atom_but_H_ang": 0.09, "bader_charge_e": -0.12, "atoms'_Hirshfeld_moments_muB": [0.0, 0.0, 0.0, 0.0, 0.0], "moment_of_the_cell_muB": 0.0, "work_function_eV": 4.23, "binding_within_the_cluster_lifted_off_and_frozen_eV": 8.59, "binding_of_that_frozen_cluster_to_the_slab_eV": 8.37, "distance_to_its_periodic_image_ang": 7.8, "atoms_from_its_middle_ang": ["Cu 0.36 -1.79 -0.30", "Cu 1.79 0.36 -0.30", "Cu -0.36 1.79 -0.30", "Cu -1.79 -0.36 -0.30", "Cu 0.00 0.00 1.20"], "nearest_slab_atoms_ang": ["C 2.21 0.44 -2.18", "C -0.44 2.21 -2.18", "C -2.21 -0.44 -2.18", "C 0.44 -2.21 -2.18", "Ta 0.00 0.00 -2.32", "Ta -2.64 1.76 -2.21", "Ta -1.76 -2.65 -2.21", "Ta 1.77 2.64 -2.21", "Ta 2.64 -1.77 -2.21", "Ta -0.88 4.39 -2.25", "Ta 4.39 0.88 -2.25", "Ta -4.39 -0.88 -2.25", "Ta 0.88 -4.39 -2.25"]}}, "lone_adatom": {"binding_against_the_free_atom_eV": {"r²SCAN+rVV10": 2.55, "RPBE": 1.76, "PBEsol": 2.61}, "in_r²SCAN+rVV10": {"each_atom's_nearest_in_the_slab_ang": ["C 1.92"], "heights_over_the_clean_slab's_highest_atom_but_H_ang": [1.79], "largest_move_of_a_slab_atom_but_H_ang": 0.07, "bader_charge_e": -0.1, "atoms'_Hirshfeld_moments_muB": [0.0], "moment_of_the_cell_muB": 0.0, "work_function_eV": 3.78}}, "free_atom's_unpaired_electrons": {"r²SCAN+rVV10": 1.0, "RPBE": 1.0, "PBEsol": 1.0}, "bulk_metal_cohesive_energy_eV": {"r²SCAN+rVV10": 4.14, "RPBE": 3.04, "PBEsol": 4.08}, "clean_slab_in_r²SCAN+rVV10": {"work_function_eV": 3.57}, "other_runs": "Those of the lone adatom, the clean slab and the other references are in this pair's record of two atoms, and each smaller cluster's in its own.", "run_times": ["relaxations with a learned potential, and not DFT, 5 runs (109 atoms): 1 to 9 s each on one shared H100.", "search for a cluster's structures on the learned potential PET-MAD-S v1.6.0 (109 atoms): 504 s on 8 vCPUs (AMD EPYC).", "search for a cluster's structures on the learned potential PET-OMat-S v1.0.0 (109 atoms): 341 s on 8 vCPUs (AMD EPYC).", "r²SCAN+rVV10 points of a first look at a cluster, in the DFT code, 8 runs (109 atoms): 140 to 265 s each on 8 vCPUs (AMD EPYC, Intel Xeon).", "r²SCAN+rVV10 points of a first look at a cluster (first steps chosen on PET-MAD-S v1.6.0, corrected to them), in the DFT code, 5 runs (109 atoms): 168 to 414 s each on 8 vCPUs (AMD EPYC, Intel Xeon).", "r²SCAN+rVV10 points of a first look at a cluster (first steps chosen on PET-OMat-S v1.0.0, corrected to them), in the DFT code, 7 runs (109 atoms): 163 to 328 s each on 8 vCPUs (AMD EPYC, Intel Xeon).", "r²SCAN+rVV10 points that relax a cluster (first steps chosen on PET-OMat-S v1.0.0, corrected to them), in the DFT code (109 atoms): 213 s on 8 vCPUs (AMD EPYC).", "r²SCAN+rVV10 points that relax a cluster, with the search for lower states (first steps chosen on PET-MAD-S v1.6.0, corrected to them), in the DFT code, 2 runs (109 atoms): 587 s each on 32 vCPUs (AMD EPYC).", "RPBE points that relax a cluster, with the search for lower states (first steps chosen on PET-MAD-S v1.6.0, corrected to them), in the DFT code, 2 runs (109 atoms): 294 to 441 s each on 32 vCPUs (AMD EPYC, Intel Xeon).", "PBEsol points that relax a cluster, with the search for lower states (first steps chosen on PET-MAD-S v1.6.0, corrected to them), in the DFT code, 2 runs (109 atoms): 339 to 455 s each on 32 vCPUs (Intel Xeon).", "r²SCAN+rVV10 single points of a cluster lifted off its slab, with the search for lower states, in the DFT code, 2 runs (5 atoms): 47 to 97 s each on 8 vCPUs (AMD EPYC)."]}